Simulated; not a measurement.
{"reaction": "Al(CH3)3 + Si2Cl6 → Al(SiCl3)(CH3)2 + SiCl3CH3", "what": "Silylation in the gas: CH3 on Al changes places with SiCl3 on the Si of Si2Cl6.", "about": "One reaction of two uncharged molecules in the gas. The first is a precursor for atomic layer or chemical vapour deposition, a fragment of one or the product of its earlier exchanges, and the other a co-reactant, etchant, by-product or radical that it may meet. Such reactions run where doses overlap, and are only analogues of those on a surface. The reaction was listed by rule, so the same pair may react faster in another way, and its molecules may never have been made. Each is taken as a monomer, though some, such as BH3 and many of Al's, dimerise. Formulas show which atoms are joined, and no multiple bonds.", "method": {"program": "PySCF 2.15.1, in Gaussian basis sets with density fitting. Elements beyond Kr have scalar-relativistic core potentials, and lighter ones no relativity.", "search": "The learned potential OrbMol-v2 searched each molecule's shapes, conformers and spins. It sought the path from random guesses with the bonds half made, and by drawing the free molecules together, and followed each saddle down on both sides. Isomers of one complex are taken to interconvert freely.", "structures": "The lowest few forms of each molecule and the lowest path's saddles were relaxed in ωB97X-D3(BJ), in def2-TZVP with def2-SVP on C and H. So were that path's intermediates, and the reactants' complex and the deepest one where the potential binds them by over 34 kJ/mol, in one whole spin. That functional also gave the harmonic vibrations (by finite differences), the dipoles, the Mayer bond orders and the Hirshfeld charges, whose free atoms are spherical, spin-restricted Hartree–Fock ones.", "energies": "Single points on those structures in def2-TZVPD, with no counterpoise correction. ωB97M-V is the main method, and each molecule has the spin that is lowest in it. Open shells are unrestricted, and so is a singlet saddle, pair's complex or molecule with a partly filled d shell, where ωB97X-D3(BJ) finds that lower. Those states were tested for stability only in that functional, from which the others start. The d⁰ molecules of Cr, Ru and Os were tested too, unless a doubt says otherwise, but are taken as open shells only where all four functionals prefer that by 8 kJ/mol or more, since exact exchange favours it. Other singlet molecules are restricted and untested. r²SCAN has no exact exchange, and usually puts barriers too low. Spin–orbit coupling is left out, but for the levels of free O, OH and halogen atoms, which are from separate first-order PBE0 runs in our DFT code.", "CCSD(T)": "On restricted Hartree–Fock orbitals with a frozen core, in def2-TZVPP, plus MP2's change on going to def2-QZVPP. It isn't extrapolated to a complete basis. Transition metals' outer s and p shells, and the d shells of Ga to Br and In to I, are correlated in these valence bases with no counterpoise correction, which overbinds their saddles and complexes (by up to 26 kJ/mol, or 39%, in a few tests in MP2).", "thermal_terms": "Ideal gases at 1 bar, of rigid rotors with unscaled harmonic vibrations, each in one conformer. The entropy of modes under about 100 cm⁻¹ is damped by Grimme's formula. All the methods share these terms.", "rates": "Transition-state theory from the free reactants over each saddle, with Eckart's tunnelling. That is in series with their meeting, as hard spheres 5 Å across, and with the products' parting, by detailed balance with such a meeting (or for a single product, with its falling apart at kT/h). They're forward rates, in the limit of high pressure, with any complex in a steady state. An error of 10 kJ/mol changes one eightfold at 300 °C. The shared entropies' error can be tenfold too, and isn't in the spread."}, "known_errors": ["Against measurements on small molecules, ωB97M-V missed three of our five marks. Its reaction enthalpies are off by 7 kJ/mol on average (8%) in 27 cases with no transition metal, which passed, and by 20 (24%) in 14 with one, which missed. Its 16 rates of abstraction are off threefold on average, which passed. Its 12 other rates are off twentyfold, and their changes between like cases by 106%, which missed. The worst are its only two of transition metals: Ti(NMe2)4 with NH3 is ten million times too slow, for no known reason, and Fe(CO)4 with H2, which changes spin, 20,000 times too fast. Its 20 activation energies are off by 7 kJ/mol (42%), which missed. In that order CCSD(T), which lacks that Ti case, is off by 6%, 16%, elevenfold, eightfold and 21%. Four more cases have no calculated rate. Nearly all the rates are of silanes and germanes, and none is of Mo, W, Ru, Rh or Ir, nor of an exchange between centres, a silylation, an addition to an oxo or a transfer of O.", "In 47 random cases with a rate, most of them small, a separate search from other random starts gave one over ten times higher in 1 (2%), by 300,000 times, and over ten times lower in 2.", "DFT refines only the potential's lowest saddle for a stage, unless that fails. "], "molecules": {"Al(CH3)3": {"spin": "singlet", "reacting_bonds": ["Al–C 1.96 Å, order 1.05"], "dipole_D": 0.01, "symmetry_number": 6}, "Si2Cl6": {"spin": "singlet", "reacting_bonds": ["Si–Si 2.31 Å, order 0.90"], "charges_e": ["Si +0.24"], "dipole_D": 0.0, "symmetry_number": 6}, "Al(SiCl3)(CH3)2": {"spin": "singlet", "reacting_bonds": ["Al–Si 2.44 Å, order 0.79"], "charges_e": ["Al +0.52"], "dipole_D": 3.38, "symmetry_number": 2}, "SiCl3CH3": {"spin": "singlet", "reacting_bonds": ["Si–C 1.84 Å, order 1.18"], "charges_e": ["Si +0.36"], "dipole_D": 2.03, "symmetry_number": 3}}, "reaction_enthalpy_at_298_K_kJ_mol": {"ωB97M-V": -36.6, "PW6B95-D3(BJ)": -36.5, "PBE0-D3(BJ)": -37.3, "r²SCAN-D4": -34.6, "CCSD(T)": -36.3, "range": "2.7 kJ/mol, 7% of their mean size", "signs": "agree"}, "of_which_zero_point_kJ_mol": 4.5, "reaction_entropy_at_298_K_J_mol_K": 15.9, "ωB97M-V_reaction_free_energy_at_1_bar_kJ_mol": {"100 °C": -42.9, "200 °C": -45.0, "300 °C": -47.2, "400 °C": -49.4}, "paths": [{"whole_spin": "singlet", "tries": 192, "path": "The lowest found. A lower one may exist.", "stages": [{"saddle_between": "the reactants' complex and the products' complex, by descents on the potential, whose saddle is like this one", "imaginary_mode_cm-1": "135i", "enthalpy_over_the_free_reactants_at_298_K_kJ_mol": {"ωB97M-V": 83.8, "PW6B95-D3(BJ)": 73.6, "PBE0-D3(BJ)": 75.9, "r²SCAN-D4": 83.9, "range": "10.3 kJ/mol, 13% of their mean size", "signs": "agree"}, "of_which_zero_point_kJ_mol": 9.0, "entropy_at_298_K_J_mol_K": -204.1, "parting": ["Al–C 2.07 Å, order 0.66", "Si–Si 2.34 Å, order 0.89"], "forming": ["Al–Si 3.35 Å, order 0.00", "Si–C 2.26 Å, order 0.52"], "other_bonds_between_the_two": ["Al–Cl 2.44 Å, order 0.43"], "charge_on_the_first_reactants_atoms_e": 0.04, "structure_Å": "Al 0.00 0.00 0.00; C -0.82 0.56 -1.82; H -0.41 -0.33 -2.31; H -1.81 0.34 -1.39; H -1.09 1.20 -2.67; C 0.05 1.16 1.55; H 0.59 0.62 2.35; H -0.98 1.33 1.92; H 0.52 2.14 1.43; C -0.41 -1.90 0.12; H -1.48 -2.06 0.33; H 0.15 -2.37 0.95; H -0.17 -2.45 -0.80; Cl -1.62 3.12 -0.70; Si 0.17 2.59 -1.64; Cl -0.10 3.43 -3.52; Cl 1.37 3.87 -0.51; Si 2.06 1.36 -2.27; Cl 2.33 -0.06 -0.70; Cl 3.85 2.30 -2.42; Cl 1.84 0.21 -3.94"}], "lowest_complexes_found": [{"what": "the products' complex", "enthalpy_over_the_free_reactants_at_298_K_kJ_mol": {"ωB97M-V": -77.2, "PW6B95-D3(BJ)": -79.5, "PBE0-D3(BJ)": -79.7, "r²SCAN-D4": -72.9, "range": "6.8 kJ/mol, 9% of their mean size", "signs": "agree"}, "entropy_at_298_K_J_mol_K": -164.1, "parting": ["Al–C 4.01 Å, order 0.00", "Si–Si 4.37 Å, order 0.00"], "forming": ["Al–Si 2.44 Å, order 0.79", "Si–C 1.83 Å, order 1.20"], "other_bonds_between_the_two": ["Al–Cl 2.56 Å, order 0.32"], "charge_on_the_first_reactants_atoms_e": -0.01}]}], "rates": {"°C": [100, 200, 300, 400], "log10_rate_constant_cm3_per_molecule_and_s": {"ωB97M-V": [-28.7, -25.9, -24.0, -22.7], "PW6B95-D3(BJ)": [-27.3, -24.8, -23.1, -21.9], "PBE0-D3(BJ)": [-27.6, -25.0, -23.3, -22.0], "r²SCAN-D4": [-28.7, -25.9, -24.0, -22.7], "range": [1.4, 1.1, 0.9, 0.8]}, "ωB97M-V_log10_chance_per_collision": [-19.2, -16.4, -14.6, -13.3], "ωB97M-V_limited_at_300_°C_by": "a saddle", "ωB97M-V_tunnelling_factor_at_the_highest_saddle": [1.0, 1.0, 1.0, 1.0]}, "run_times": ["search over shapes, conformers and spins, with the learned potential OrbMol-v2, 4 runs (8 to 13 atoms): 11 to 26 s each on 4 vCPUs (AMD EPYC).", "ωB97X-D3(BJ) relaxations and vibrations, and single points in four functionals, in PySCF (13 atoms): 320 s on 4 vCPUs (AMD EPYC).", "ωB97X-D3(BJ) relaxations and vibrations, and single points in four functionals, in PySCF, 3 runs (8 to 13 atoms): 155 to 745 s each on 8 vCPUs (AMD EPYC).", "search for a reaction's path, with the learned potential OrbMol-v2, 2 runs (21 atoms): 701 to 1,245 s each on 16 vCPUs (AMD EPYC).", "ωB97X-D3(BJ) saddle search and vibrations, and single points in four functionals, in PySCF (21 atoms): 2,612 s on 16 vCPUs (AMD EPYC).", "ωB97X-D3(BJ) relaxation of a complex, its vibrations, and single points in four functionals, in PySCF (21 atoms): 3,056 s on 16 vCPUs (AMD EPYC).", "CCSD(T) in a triple-zeta basis, and MP2 in that and a quadruple-zeta one, in PySCF, 2 runs (8 to 13 atoms): 288 to 398 s each on 8 vCPUs (AMD EPYC).", "CCSD(T) in a triple-zeta basis, and MP2 in that and a quadruple-zeta one, in PySCF, 2 runs (8 to 13 atoms): 1,254 to 1,452 s each on 16 vCPUs (AMD EPYC, Intel Xeon)."]}